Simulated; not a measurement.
{"formula": "Ba4In2Se2S5", "space_group": "P4/mbm", "property": "phonon spectrum", "method": {"name": "harmonic phonons by finite displacements in r²SCAN+rVV10", "program": "The DFT code for the forces and phonopy 4.13 for the interpolation, with our own scripts for the force constants and sums", "known_error": "In our tests of r²SCAN on insulators without moments, the highest optical frequency at Γ, without any longitudinal shift, was typically 1.3% from the measured one (91 crystals) and the entropy at 298 K 1.2% (62), with nine in ten within about 6 and 4%, but one soft polar mode was 30% too low."}, "notes": ["The force constants are from frozen waves at 6 distinct wavevectors, on a superlattice that is at least 16 Å across.", "The LO–TO splitting is from Born charges and ε∞ found by perturbation theory with r²SCAN.", "The optical frequencies at Γ are without the shift of the longitudinal modes.", "The sums over the modes are given whether or not the crystal survives to each temperature, and leave out anharmonicity and thermal expansion.", "An instability between the calculated wavevectors could be missed, as could a weak one to a uniform strain.", "The Debye temperature is that of a Debye spectrum with the same mean frequency, and can lie far from the usual one, which rests on the sound waves.", "The dispersion's lines are in the reciprocal axes of the conventional cell, and run from Γ up to the wave that doubles the primitive cell. A point with * is interpolated, which is least sure for the lowest branches, and can make a real mode imaginary. At ζ = 0 the longitudinal modes have their shift for that direction.", "The remaining notes are on the crystal's structure and ground state.", "The gap in r²SCAN+rVV10 is typically 20 to 30% too narrow, by our tests."], "values": {"has_imaginary_modes": false, "highest_frequency_cm-1": 367, "optical_frequencies_at_gamma_cm-1": [49, 49, 51, 51, 55, 55, 63, 65, 65, 66, 68, 69, 69, 73, 74, 76, 76, 80, 80, 81, 83, 83, 83, 86, 86, 92, 92, 103, 104, 111, 113, 113, 116, 116, 123, 124, 134, 134, 135, 137, 137, 143, 150, 154, 157, 157, 159, 159, 161, 164, 174, 175, 175, 179, 179, 182, 184, 206, 207, 207, 210, 211, 213, 213, 215, 226, 226, 326, 326, 337, 337, 344, 344, 357, 364], "highest_longitudinal_frequency_at_gamma_cm-1": 367, "frequencies_at_zone_boundary_cm-1": {"Z": [20, 20, 39, 39, 51, 51, 55, 55, 56, 63, 64, 64, 65, 66, 70, 71, 75, 75, 76, 76, 78, 78, 81, 81, 83, 85, 86, 86, 87, 87, 91, 108, 111, 113, 113, 116, 116, 122, 129, 136, 136, 136, 136, 136, 143, 151, 152, 153, 153, 164, 164, 166, 171, 174, 174, 174, 179, 183, 185, 198, 206, 206, 209, 209, 213, 213, 216, 226, 226, 230, 327, 327, 337, 337, 350, 352, 364, 367], "X": [38, 38, 39, 39, 54, 54, 56, 56, 65, 65, 68, 68, 69, 69, 69, 69, 70, 70, 72, 72, 77, 77, 78, 78, 85, 85, 87, 87, 97, 97, 99, 99, 106, 106, 112, 112, 116, 116, 129, 129, 137, 137, 148, 148, 148, 148, 154, 154, 154, 154, 160, 160, 171, 171, 176, 176, 181, 181, 182, 182, 209, 209, 209, 209, 216, 216, 221, 221, 230, 230, 327, 327, 344, 344, 344, 344, 360, 360], "R": [43, 43, 43, 43, 49, 49, 55, 55, 65, 65, 66, 66, 68, 68, 72, 72, 73, 73, 74, 74, 76, 76, 84, 84, 85, 85, 86, 86, 92, 92, 93, 93, 106, 106, 113, 113, 121, 121, 122, 122, 145, 145, 147, 147, 150, 150, 153, 153, 158, 158, 160, 160, 165, 165, 171, 171, 179, 179, 189, 189, 204, 204, 209, 209, 219, 219, 225, 225, 225, 225, 327, 327, 341, 341, 351, 351, 356, 356], "A": [48, 48, 53, 53, 55, 55, 61, 61, 62, 62, 65, 65, 65, 65, 66, 66, 69, 69, 73, 73, 75, 75, 76, 76, 80, 80, 87, 87, 102, 102, 102, 102, 107, 107, 114, 114, 117, 117, 125, 125, 140, 140, 143, 143, 147, 147, 156, 156, 156, 156, 164, 164, 165, 165, 165, 165, 183, 183, 189, 189, 202, 202, 209, 209, 213, 213, 222, 222, 233, 233, 327, 327, 339, 339, 351, 351, 356, 356], "M": [49, 49, 51, 51, 51, 51, 53, 53, 58, 58, 62, 62, 65, 65, 73, 73, 74, 74, 75, 75, 77, 77, 80, 80, 83, 83, 86, 86, 102, 102, 102, 102, 107, 107, 108, 108, 118, 118, 125, 125, 140, 140, 144, 144, 148, 148, 150, 150, 155, 155, 161, 161, 171, 171, 173, 173, 183, 183, 183, 183, 207, 207, 209, 209, 213, 213, 218, 218, 235, 235, 327, 327, 340, 340, 344, 344, 362, 362]}, "dispersion_cm-1": {"(ζ, 0, 0)": {"ζ = 0": [0, 0, 0, 49, 49, 51, 51, 55, 55, 63, 65, 65, 66, 68, 69, 69, 73, 74, 76, 77, 80, 81, 81, 83, 83, 83, 86, 86, 92, 92, 103, 104, 111, 113, 113, 115, 117, 123, 124, 134, 134, 135, 137, 143, 147, 150, 154, 157, 157, 159, 161, 164, 174, 175, 175, 179, 179, 182, 182, 184, 206, 207, 210, 211, 212, 213, 215, 226, 226, 237, 326, 326, 337, 344, 344, 351, 357, 364], "ζ = 1/4*": [18, 22, 34, 49, 49, 54, 56, 57, 57, 61, 65, 66, 67, 67, 68, 71, 73, 73, 75, 75, 78, 79, 81, 81, 82, 85, 88, 91, 91, 92, 103, 103, 107, 111, 113, 113, 120, 120, 123, 133, 134, 135, 142, 145, 148, 151, 154, 155, 156, 157, 160, 163, 172, 175, 175, 178, 179, 180, 182, 182, 207, 209, 209, 212, 213, 214, 215, 225, 227, 235, 327, 327, 339, 344, 344, 349, 358, 363], "ζ = 1/2": [38, 38, 39, 39, 54, 54, 56, 56, 65, 65, 68, 68, 69, 69, 69, 69, 70, 70, 72, 72, 77, 77, 78, 78, 85, 85, 87, 87, 97, 97, 99, 99, 106, 106, 112, 112, 116, 116, 129, 129, 137, 137, 148, 148, 148, 148, 154, 154, 154, 154, 160, 160, 171, 171, 176, 176, 181, 181, 182, 182, 209, 209, 209, 209, 216, 216, 221, 221, 230, 230, 327, 327, 344, 344, 344, 344, 360, 360]}, "(ζ, ζ, 0)": {"ζ = 0": [0, 0, 0, 49, 49, 51, 51, 55, 55, 63, 65, 65, 66, 68, 69, 69, 73, 74, 76, 77, 80, 81, 81, 83, 83, 83, 86, 86, 92, 92, 103, 104, 111, 113, 113, 115, 117, 123, 124, 134, 134, 135, 137, 143, 147, 150, 154, 157, 157, 159, 161, 164, 174, 175, 175, 179, 179, 182, 182, 184, 206, 207, 210, 211, 212, 213, 215, 226, 226, 237, 326, 326, 337, 344, 344, 351, 357, 364], "ζ = 1/4*": [25, 26, 47, 50, 53, 54, 55, 56, 61, 62, 63, 64, 67, 69, 69, 70, 71, 73, 74, 74, 77, 79, 80, 81, 83, 84, 87, 88, 93, 94, 103, 105, 107, 108, 110, 113, 118, 120, 122, 132, 136, 137, 141, 147, 150, 150, 152, 153, 154, 157, 159, 163, 170, 174, 175, 176, 180, 181, 183, 183, 207, 209, 209, 210, 211, 216, 217, 221, 230, 236, 327, 327, 339, 344, 344, 346, 360, 362], "ζ = 1/2": [49, 49, 51, 51, 51, 51, 53, 53, 58, 58, 62, 62, 65, 65, 73, 73, 74, 74, 75, 75, 77, 77, 80, 80, 83, 83, 86, 86, 102, 102, 102, 102, 107, 107, 108, 108, 118, 118, 125, 125, 140, 140, 144, 144, 148, 148, 150, 150, 155, 155, 161, 161, 171, 171, 173, 173, 183, 183, 183, 183, 207, 207, 209, 209, 213, 213, 218, 218, 235, 235, 327, 327, 340, 340, 344, 344, 362, 362]}, "(0, 0, ζ)": {"ζ = 0": [0, 0, 0, 49, 49, 51, 51, 55, 55, 63, 65, 65, 65, 69, 69, 72, 73, 74, 76, 76, 80, 80, 81, 83, 83, 83, 86, 86, 92, 92, 103, 104, 113, 113, 114, 115, 115, 123, 124, 134, 134, 135, 137, 137, 143, 150, 154, 157, 157, 159, 159, 164, 174, 175, 175, 175, 179, 179, 184, 195, 207, 207, 210, 211, 213, 213, 215, 226, 226, 230, 326, 326, 337, 337, 344, 357, 364, 367], "ζ = 1/4*": [13, 13, 31, 44, 44, 52, 52, 55, 55, 64, 64, 65, 65, 72, 72, 72, 72, 74, 76, 76, 79, 79, 81, 81, 83, 84, 84, 86, 90, 90, 99, 107, 109, 113, 113, 116, 116, 122, 132, 132, 134, 134, 137, 137, 143, 150, 153, 155, 155, 162, 162, 165, 172, 174, 174, 174, 179, 181, 185, 196, 207, 207, 210, 210, 213, 213, 215, 226, 226, 230, 327, 327, 337, 337, 346, 356, 364, 367], "ζ = 1/2": [20, 20, 39, 39, 51, 51, 55, 55, 56, 63, 64, 64, 65, 66, 70, 71, 75, 75, 76, 76, 78, 78, 81, 81, 83, 85, 86, 86, 87, 87, 91, 108, 111, 113, 113, 116, 116, 122, 129, 136, 136, 136, 136, 136, 143, 151, 152, 153, 153, 164, 164, 166, 171, 174, 174, 174, 179, 183, 185, 198, 206, 206, 209, 209, 213, 213, 216, 226, 226, 230, 327, 327, 337, 337, 350, 352, 364, 367]}}, "density_of_states": {"bin_width_cm-1": 20, "percent_of_modes": [0, 2, 9, 18, 10, 9, 5, 11, 8, 4, 9, 4, 0, 0, 0, 0, 4, 5, 1]}, "mean_frequency_cm-1": 145, "mean_frequency_by_element_cm-1": {"Ba": 86, "In": 131, "Se": 124, "S": 206}, "debye_temperature_of_the_mean_frequency_K": 278, "widest_gap_cm-1": 89, "branch_groups": [{"branches": 70, "range_cm-1": [0, 237], "kinetic_energy_percent": {"Ba": 34, "S": 33, "Se": 17, "In": 16}}, {"branches": 2, "range_cm-1": [326, 327], "kinetic_energy_percent": {"S": 85, "In": 14}}, {"branches": 6, "range_cm-1": [337, 367], "kinetic_energy_percent": {"S": 88, "In": 11}}], "zero_point_energy_meV_per_atom": 27.0, "vibrational_free_energy_meV_per_atom": {"50 K": 26, "100 K": 20, "200 K": -4, "298 K": -39, "600 K": -190, "1000 K": -449}, "vibrational_entropy_J_per_K_mol_atoms": {"50 K": 5.9, "100 K": 15.6, "200 K": 29.6, "298 K": 38.8, "600 K": 55.8, "1000 K": 68.4}, "isochoric_heat_capacity_J_per_K_mol_atoms": {"50 K": 10.1, "100 K": 17.5, "200 K": 22.3, "298 K": 23.7, "600 K": 24.6, "1000 K": 24.8}, "isochoric_specific_heat_at_298_K_J_per_g_K": 0.28, "mean_on_site_force_constant_N_per_m": {"Ba": 69, "In": 163, "Se": 89, "S": 94}, "rms_displacement_along_one_axis_at_298_K_Å": {"Ba": 0.109, "In": 0.106, "Se": 0.121, "S": 0.111}, "rms_displacement_along_one_axis_at_0_K_Å": {"Ba": 0.041, "In": 0.04, "Se": 0.048, "S": 0.056}, "rms_displacement_by_axis_at_298_K_Å": {"Ba": {"c": 0.108, "perpendicular to c": 0.109}, "In": {"c": 0.088, "perpendicular to c": 0.114}, "Se": {"c": 0.111, "perpendicular to c": 0.125}, "S": {"c": 0.109, "perpendicular to c": 0.113}}}, "structure": {"cell": {"a": 8.26, "c": 10.847}, "sites": [["Ba", "4e", 0, 0, 0.2905], ["Ba", "4g", 0.1566, 0.6566, 0], ["In", "4f", 0, 0.5, 0.3464], ["Se", "4h", 0.1738, 0.6738, 0.5], ["S", "2a", 0, 0, 0], ["S", "8k", 0.3416, 0.8416, 0.2006]], "relaxed_in": "r²SCAN+rVV10", "starting_structure": "a guess, made by putting other elements into another crystal's structure, and relaxing or resizing it with learned potentials"}, "ground_state": {"method": "r²SCAN+rVV10", "program": "dft", "energy_above_hull_meV_per_atom": 0, "magnetic_order": "none"}, "notes_on_the_results": {"notes": ["The zone's boundary is listed only where a wave doubles the cell. The softest mode there has 66% of its kinetic energy on Ba, 16% on S and 15% on In, and moves the atoms mostly perpendicular to c."]}, "run_times": {"this_property": ["r²SCAN+rVV10 single point (26 atoms, 32 k-points): 23 s on 4 vCPUs (AMD EPYC).", "r²SCAN+rVV10 single point, 56 runs: from 19 s (26 atoms, 32 k-points) to 59 s (52 atoms, 16 k-points) on 16 vCPUs, summing to 33 min.", "r²SCAN DFPT permittivity and Born charges with their ground state (26 atoms, 36 k-points, further k-points of its own for the field's response): 32 s on 16 vCPUs (AMD EPYC).", "phonopy, phonon spectrum and thermal properties from given force constants (26 atoms): 4 s on 4 vCPUs (AMD EPYC).", "phonopy, phonon density of states from given force constants (26 atoms): 3 s on 4 vCPUs (AMD EPYC).", "phonopy, phonon dispersion from given force constants (26 atoms): 2 s on 4 vCPUs (AMD EPYC).", "Together these used 9.0 vCPU-hours."]}}